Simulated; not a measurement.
{"property": "nucleation of a metal on a surface: a small cluster, flat against heaped", "metal": "W", "atoms": 4, "substrate": "hydroxylated α-Al₂O₃(0001), with 15.3 bridging OH per nm²", "series": ["W clusters on hydroxylated α-Al₂O₃(0001), with 15.3 bridging OH per nm², by the number of atoms", "Clusters of 4 atoms on hydroxylated α-Al₂O₃(0001), with 15.3 bridging OH per nm², by the metal", "Clusters of 4 W atoms, by the substrate"], "slab": "The slab was cut from the bulk crystal, with 4 Al–O₃–Al layers, of which the lowest is held. Each outer Al was replaced by three H. Its back is bare and relaxed. Its cell has 154 atoms.", "method": "Plane-wave PAW DFT, with a dipole correction, a 2×2 k-mesh and 0.03 eV of Gaussian smearing, from which the energies are extrapolated to none. r²SCAN+rVV10 (cutoff 570 eV) chose the structures. PBEsol (510 eV) and rev-vdW-DF2 (510 eV) relaxed those again wherever they give a value, with no wider search. All are on r²SCAN+rVV10's lattice. HSE06+D3(BJ) (510 eV) gives single points on r²SCAN+rVV10's structures. In the DFT code each final energy had a search for lower electronic states with collinear spins, which doesn't try every magnetic order. There is no spin–orbit, zero-point or thermal term, and no vibrations were calculated. The free atom is in each method's lowest state, which needn't be the real atom's.", "search": "The learned potentials PET-MAD-S v1.6.0 and PET-OMat-S v1.0.0 (with D3) and a third one relaxed 490 random, grown and altered starts, and any that split or came within 4.3 Å of its periodic image was dropped. r²SCAN+rVV10 at 450 eV on a 1×1 k-mesh shifted off Γ began to relax 22 of their low structures, and went on with 9, of which 5 had the full settings. A potential also chose some of the relaxations' steps, but every structure here ends on DFT's own forces (at most 0.06 eV/Å, or 0.08 in the other relaxed methods).", "definitions": "A cluster is heaped if an atom sits on top of others, or stands over 1.2 Å above one and clearly further from the slab, so an upright one counts. Any other is called flat, and can be tilted, puckered or even three-dimensional. Either may be a saddle. One under which a bond of the slab has parted counts apart, as reacted. Reactions, alloying and defects weren't searched for. But for their difference, the energies are of the lower of flat and heaped, and a positive binding is a gain.", "known_errors": "This method missed our own marks against measurements. In r²SCAN+rVV10, dimers' binding on metals had a median error of 47% (0.09 eV; always guessing the measured median gives 34%), too strong in 6 of 14, with the right sign in 10 of 11 changes over 0.1 eV. Lone atoms' binding, nearly all on metals, had a median error of 26% (0.53 eV; always guessing the measured median gives 15%), too strong in 21 of 26, with the right sign in 48 of 62 changes over 0.1 eV. Whether the flat cluster of six is the lower gave the observed wetting in 50 of 59 pairs, and wrongly said 'wets' in 9 and 'does not wet' in 0, while guessing that metals alone are wetted gets 50. No nitride, silica or passivated face was among these. A search of twice the effort from another seed, on 25 random pairs of this sort, ended over 0.1 eV lower for 8 of 129 structures and as much higher for 1 (by at most 1.2 eV, or 11% of that one's binding against free atoms). It found 6 forms that the first hadn't, and missed 3. With a denser mesh (and a metal one layer thicker) or a wider sheet, the binding per atom of 12 clusters of four against free atoms moved by at most 0.09 eV (2%). Heaped less flat moved by at most 0.11 eV (10% of its mean size), but for one case whose new search missed the lowest heap, by 2.0 eV.", "doubts": ["Some of these results are doubtful; see the notes after them."], "note": "Its flat form's atoms differ in height by 0.8 Å, so that form isn't a level layer.", "energies_eV": {"heaped less flat, for the whole cluster (positive if flat is lower)": {"r²SCAN+rVV10": -0.92, "PBEsol": -0.77, "rev-vdW-DF2": -0.59, "HSE06+D3(BJ)": -0.86}, "binding per atom, against lone adatoms": {"r²SCAN+rVV10": 3.2, "PBEsol": 3.86, "rev-vdW-DF2": 3.5, "HSE06+D3(BJ)": 2.85}, "binding of the last atom, against a lone adatom": {"r²SCAN+rVV10": 4.84, "PBEsol": 5.49, "rev-vdW-DF2": 4.88}, "energy per atom over the bulk metal": {"r²SCAN+rVV10": 4.24, "PBEsol": 4.17, "rev-vdW-DF2": 3.97}, "binding per atom, against free atoms": {"r²SCAN+rVV10": 4.11, "PBEsol": 4.98, "rev-vdW-DF2": 4.77, "HSE06+D3(BJ)": 3.95}, "binding against two clusters, of 2 and 2 atoms": {"r²SCAN+rVV10": 5.39, "PBEsol": 6.03, "rev-vdW-DF2": 5.6, "HSE06+D3(BJ)": 4.91}}, "agreement_on_the_sign": {"heaped less flat, for the whole cluster (positive if flat is lower)": "all 4 methods agree", "binding per atom, against lone adatoms": "all 4 methods agree"}, "reacted_over_the_lowest_intact_in_r²SCAN+rVV10_eV": -2.17, "structures_in_r²SCAN+rVV10": {"surface_cell_ang": [[12.58, 0.0], [-6.29, 10.89]], "flat": {"shape": "three-dimensional", "raised_atoms": 0, "distances_between_neighbours_ang": [2.29, 2.29, 2.29, 2.29, 3.01, 3.03], "each_atom's_nearest_in_the_slab_ang": ["O 2.40, H 2.45, H 2.62", "H 2.41", "H 2.41", "O 2.38, H 2.55"], "heights_over_the_clean_slab's_highest_atom_but_H_ang": [2.39, 3.19, 3.22, 2.38], "largest_move_of_a_slab_atom_but_H_ang": 0.2, "bader_charge_e": 0.26, "atoms'_Hirshfeld_moments_muB": [0.5, 0.0, 0.0, -0.5], "moment_of_the_cell_muB": 0.0, "highest_filled_and_lowest_empty_level_on_the_mesh_from_the_vacuum_eV": [-4.1, -2.92], "binding_within_the_cluster_lifted_off_and_frozen_eV": 12.96, "binding_of_that_frozen_cluster_to_the_slab_eV": 2.55, "distance_to_its_periodic_image_ang": 9.6, "atoms_from_its_middle_ang": ["W 1.15 0.99 -0.40", "W -0.99 1.14 0.39", "W 0.98 -1.14 0.42", "W -1.14 -0.99 -0.41"], "nearest_slab_atoms_ang": ["O -1.66 -1.37 -2.70", "O 1.82 1.62 -2.62", "H -0.67 1.38 -1.99", "H 1.16 -1.10 -1.98", "H -0.93 -0.75 -2.94", "H -3.01 0.48 -1.93", "H 2.58 2.25 -2.62", "H 0.35 -3.09 -1.95", "H 0.29 3.44 -1.93", "O -0.73 1.27 -2.97", "O 1.06 -0.95 -2.95", "H 3.89 -0.19 -1.93"]}, "heaped": {"shape": "three-dimensional", "raised_atoms": 2, "distances_between_neighbours_ang": [2.32, 2.36, 2.4, 2.4, 2.49, 2.54], "each_atom's_nearest_in_the_slab_ang": ["O 2.50, H 2.70, H 2.83, H 2.87", "O 2.17, O 2.44", "H 3.20", "H 3.34"], "heights_over_the_clean_slab's_highest_atom_but_H_ang": [2.4, 1.77, 3.71, 3.72], "largest_move_of_a_slab_atom_but_H_ang": 0.22, "bader_charge_e": 0.17, "atoms'_Hirshfeld_moments_muB": [0.4, 0.5, 0.5, 0.4], "moment_of_the_cell_muB": 2.0, "highest_filled_and_lowest_empty_level_on_the_mesh_from_the_vacuum_eV": [-3.65, -3.06], "binding_within_the_cluster_lifted_off_and_frozen_eV": 13.29, "binding_of_that_frozen_cluster_to_the_slab_eV": 3.14, "distance_to_its_periodic_image_ang": 10.2, "atoms_from_its_middle_ang": ["W 0.19 1.36 -0.50", "W -0.23 -1.01 -1.13", "W 1.22 -0.25 0.81", "W -1.18 -0.09 0.82"], "nearest_slab_atoms_ang": ["O -0.34 -0.13 -3.11", "O -1.13 -2.46 -2.88", "O 0.49 2.39 -2.76", "H -1.23 0.27 -3.16", "O 1.36 -2.06 -2.94", "H -1.93 2.06 -2.02", "H 2.45 0.58 -2.02", "H 1.36 2.81 -2.69", "H -2.90 -0.42 -2.03", "H 2.11 -1.43 -2.89", "H -0.92 -3.41 -2.78", "Al 0.01 -1.61 -4.26"]}, "reacted": {"shape": "three-dimensional", "distances_between_neighbours_ang": [2.33, 2.34, 2.38, 2.39, 2.56, 2.65], "each_atom's_nearest_in_the_slab_ang": ["O 2.26, H 2.48", "H 2.06", "H 1.79, O 2.01", "H 2.75"], "heights_over_the_clean_slab's_highest_atom_but_H_ang": [2.22, 3.7, 1.58, 3.4], "slab_bonds_parted": {"H–O": 1}, "largest_move_of_a_slab_atom_but_H_ang": 0.1, "bader_charge_e": 1.18, "atoms'_Hirshfeld_moments_muB": [0.5, 0.5, 0.3, 0.5], "moment_of_the_cell_muB": 2.0, "highest_filled_and_lowest_empty_level_on_the_mesh_from_the_vacuum_eV": [-3.76, -2.88], "distance_to_its_periodic_image_ang": 10.2, "atoms_from_its_middle_ang": ["W -1.05 -0.91 -0.50", "W -0.50 0.87 0.98", "W 0.58 0.96 -1.15", "W 0.97 -0.92 0.67"], "nearest_slab_atoms_ang": ["H 0.15 2.42 -0.20", "O -0.37 1.48 -2.84", "O -1.42 -1.14 -2.72", "O 2.11 1.89 -2.64", "O 1.44 -0.63 -2.71", "H -0.76 -0.44 -2.92", "H 1.85 -1.06 -1.94", "H -2.83 0.72 -1.83", "H 0.54 3.71 -1.86", "H 0.59 -2.87 -1.85", "H 2.82 2.55 -2.51", "H -3.95 -1.19 -1.87", "Al 0.72 2.48 -3.99", "Al 2.59 0.43 -3.68"]}}, "states_in_HSE06+D3(BJ)": {"flat": {"moment_of_the_cell_muB": 0.0, "highest_filled_and_lowest_empty_level_on_the_mesh_from_the_vacuum_eV": [-4.2, -2.57]}, "heaped": {"moment_of_the_cell_muB": 2.0, "highest_filled_and_lowest_empty_level_on_the_mesh_from_the_vacuum_eV": [-3.73, -2.85]}, "clean slab": {"band_edges_from_the_vacuum_on_a_3x3_mesh_through_Gamma_eV": [-6.32, -0.63]}, "D3's_part_of_heaped_less_flat_which_can_jump_with_coordination_eV": 0.03}, "lone_adatom": {"binding_against_the_free_atom_eV": {"r²SCAN+rVV10": 0.91, "PBEsol": 1.12, "rev-vdW-DF2": 1.26, "HSE06+D3(BJ)": 1.1}, "in_r²SCAN+rVV10": {"each_atom's_nearest_in_the_slab_ang": ["O 2.07"], "heights_over_the_clean_slab's_highest_atom_but_H_ang": [2.12], "largest_move_of_a_slab_atom_but_H_ang": 0.12, "bader_charge_e": 0.04, "atoms'_Hirshfeld_moments_muB": [3.8], "moment_of_the_cell_muB": 4.0, "highest_filled_and_lowest_empty_level_on_the_mesh_from_the_vacuum_eV": [-3.7, -2.27]}}, "free_atom's_unpaired_electrons": {"r²SCAN+rVV10": 6.0, "PBEsol": 6.0, "rev-vdW-DF2": 6.0, "HSE06+D3(BJ)": 6.0}, "bulk_metal_cohesive_energy_eV": {"r²SCAN+rVV10": 8.35, "PBEsol": 9.14, "rev-vdW-DF2": 8.73}, "clean_slab_in_r²SCAN+rVV10": {"band_edges_from_the_vacuum_on_a_3x3_mesh_through_Gamma_eV": [-5.57, -0.57]}, "other_runs": "Those of the lone adatom, the clean slab and the other references are in this pair's record of two atoms, and each smaller cluster's in its own.", "notes_on_the_results": {"doubts": ["Under the heaped cluster, a slab atom over 4.5 Å away moved by 1.5 Å, so its energy may include a change of the surface itself.", "The lone adatom is only metastable. A separate search found one that stretches or opens a bond of the surface, and is more strongly bound by 4.62 eV in r²SCAN+rVV10 (84% of its binding), 1.93 eV in rev-vdW-DF2 (60% of its binding) and 2.02 eV in PBEsol (64% of its binding).", "With 2, 3 and 4 W a reacted structure lies lower in r²SCAN+rVV10, so the intact ones that the energies use are only metastable."]}, "run_times": ["relaxations with a learned potential, and not DFT, 5 runs (158 atoms): 1 to 26 s each on one shared H100.", "search for a cluster's structures on the learned potential PET-MAD-S v1.6.0 (158 atoms): 1,458 s on 8 vCPUs (AMD EPYC).", "search for a cluster's structures on the learned potential PET-OMat-S v1.0.0 (158 atoms): 2,120 s on 8 vCPUs (Intel Xeon).", "r²SCAN+rVV10 points of a first look at a cluster, in the DFT code, 10 runs (158 atoms): 317 to 1,059 s each on 8 vCPUs (AMD EPYC, Intel Xeon).", "r²SCAN+rVV10 points of a first look at a cluster (first steps chosen on PET-MAD-S v1.6.0, corrected to them), in the DFT code, 4 runs (158 atoms): 298 to 584 s each on 8 vCPUs (AMD EPYC).", "r²SCAN+rVV10 points of a first look at a cluster (first steps chosen on PET-OMat-S v1.0.0, corrected to them), in the DFT code, 8 runs (158 atoms): 262 to 855 s each on 8 vCPUs (AMD EPYC, Intel Xeon).", "r²SCAN+rVV10 points that relax a cluster, in the DFT code, 6 runs (158 atoms): 183 to 340 s each on 8 vCPUs (AMD EPYC, Intel Xeon).", "r²SCAN+rVV10 points that relax a cluster (first steps chosen on PET-MAD-S v1.6.0, corrected to them), in the DFT code, 3 runs (158 atoms): 165 to 765 s each on 8 vCPUs (AMD EPYC).", "r²SCAN+rVV10 points that relax a cluster, with the search for lower states, in the DFT code, 3 runs (158 atoms): 640 to 5,374 s each on 16 vCPUs (AMD EPYC).", "r²SCAN+rVV10 points that relax a cluster, with the search for lower states (first steps chosen on PET-MAD-S v1.6.0, corrected to them), in the DFT code, 2 runs (158 atoms): 1,762 to 2,378 s each on 16 vCPUs (Intel Xeon).", "PBEsol points that relax a cluster, with the search for lower states, in the DFT code (158 atoms): 379 s on 16 vCPUs (AMD EPYC).", "rev-vdW-DF2 points that relax a cluster, with the search for lower states, in the DFT code (158 atoms): 450 s on 16 vCPUs (AMD EPYC).", "HSE06+D3(BJ) single point of a cluster on its slab, with the search for lower states, in the DFT code, 2 runs (158 atoms): 74 to 117 s each on one H200.", "r²SCAN+rVV10 single points of a cluster lifted off its slab, with the search for lower states, in the DFT code, 2 runs (4 atoms): 289 to 463 s each on 8 vCPUs (AMD EPYC, Intel Xeon).", "PBEsol points that relax a cluster, with the search for lower states (first steps chosen on PET-MAD-S v1.6.0, corrected to them), in the DFT code (158 atoms): 520 s on 16 vCPUs (AMD EPYC).", "rev-vdW-DF2 points that relax a cluster, with the search for lower states (first steps chosen on PET-MAD-S v1.6.0, corrected to them), in the DFT code (158 atoms): 801 s on 16 vCPUs (AMD EPYC)."]}